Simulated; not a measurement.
{"title": "Ordered monolayers of R–COOH (R = biphenyl-4-yl) on bare Co(0001)", "method": "Plane-wave PAW DFT in VASP 6.6.1, at 0 K with no vibrations. rev-vdW-DF2 relaxed the structures, and r²SCAN+rVV10, optB88-vdW and BEEF-vdW are single points on those. The three vdW-DFs use VASP's recommended PAW datasets at 500 eV, and r²SCAN+rVV10 harder ones at 600 eV. The single points have real-space projectors, a dipole correction and on a metal a finer mesh of k-points than the relaxations. Smearing is Gaussian, of 0.15 eV on a metal and otherwise 0.03, and energies are extrapolated to none. At each density, rigid molecules with extended chains were packed from random starts, the learned potential PET-MAD-S with D3 relaxed and varied the best of those, and DFT relaxed the lowest few. The free molecule is the lowest of up to four conformers, with its chain extended. The face is a ferromagnet, with collinear spins.", "known_errors": "This kind of calculation missed our marks against measured monolayers, each of which was compared at its measured density, or else at the one with the lowest energy per molecule. For 33 layers the change of work function was off by 0.5 to 0.6 eV (69 to 87%, by the functional), mostly too negative, which is about as poor as guessing one value. Only 8 of those were measured from a clean face, and there rev-vdW-DF2 was off by 0.4 eV (56%). The tilts of 22 were off by 23° (109%), mostly too large. The thicknesses of 13 were off by 18%, and the densities of 18 by 19%, both mostly too small. The energies are unchecked. A second, harder search of 55 random layers found a packing over 0.1 eV lower for 3 of them, by up to 0.3 eV (16%). It moved their changes of work function, which depend strongly on the packing, by about 0.14 eV (12%) on average, and by up to 1.6 eV. Finer k-points moved 16 layers' energies by at most 0.02 eV (0.3% on average). The layer is a perfect crystal with at most three molecules in its cell, on a flat face. So small a cell can space the heads unevenly, which overstates a layer's crowding. A real layer has disordered chains, domains and pinholes, and may rebuild the face, as thiolates do on Cu, Ag and Au by binding adatoms. The search started from the stated form of the head, with acidic protons free to move, so another form may be lower. No barrier to forming the layer, or to its falling apart, was calculated. The energies leave out the entropy that a gas loses on binding, and any solvent, so they don't by themselves say which density forms. ", "face": {"name": "bare Co(0001)", "made": "The slab was cut from the bulk crystal, with 4 atomic layers. The lowest 2 are held at the bulk's places. It keeps the lattice constants of r²SCAN+rVV10, and was relaxed again in each layer's own cell."}, "molecule": {"formula": "C₁₃H₁₀O₂", "smiles": "OC(=O)c1ccc(cc1)c1ccccc1", "R": "biphenyl-4-yl"}, "equation": "R–COOH → RCOO* + ½ H₂", "notation": "* marks what is on the face, and a negative energy is downhill from the clean face and the gas. A tilt is from the face's normal, and the thickness runs from the clean face's highest atom to each molecule's highest, both other than H, and is averaged over the cell's molecules. The change of work function is that of the vacuum level over the face, against that under the slab. The change of moment is the whole cell's spin less the clean slab's, and is uncertain by about 0.2 μB, a third of a thiolate's.", "layers": [{"molecules_per_nm²": 4.76, "area_per_molecule_Å²": 21.0, "molecules_in_the_cell": 2, "k_points": "5×8, and 4×6 in r²SCAN+rVV10", "energy_of_the_equation_per_molecule_eV": {"rev-vdW-DF2": -1.72, "r²SCAN+rVV10": -1.82, "optB88-vdW": -2.1, "BEEF-vdW": -1.21}, "energy_per_area_in_rev-vdW-DF2_eV_per_nm²": -8.2, "change_of_work_function_eV": {"rev-vdW-DF2": -1.83, "r²SCAN+rVV10": -1.88, "optB88-vdW": -1.78, "BEEF-vdW": -1.66}, "change_of_moment_per_molecule_μB": {"rev-vdW-DF2": -0.2, "r²SCAN+rVV10": 0.2, "optB88-vdW": -0.2, "BEEF-vdW": -0.1}, "work_function_of_the_clean_slab_eV": {"rev-vdW-DF2": 5.23, "r²SCAN+rVV10": 5.13, "optB88-vdW": 5.23, "BEEF-vdW": 5.14}, "tilt_of_each_tail_degrees": [2, 2], "thickness_Å": 11.2, "each_molecule's_bonds_to_the_face_Å": ["O–Co 1.95, O–Co 1.97", "O–Co 1.95, O–Co 1.96"], "packings_relaxed_with_the_potential": 80, "DFT's_other_packings_above_it_eV_per_molecule": [0.03, 0.04]}, {"molecules_per_nm²": 3.81, "area_per_molecule_Å²": 26.3, "molecules_in_the_cell": 2, "k_points": "4×10, and 3×7 in r²SCAN+rVV10", "energy_of_the_equation_per_molecule_eV": {"rev-vdW-DF2": -1.68, "r²SCAN+rVV10": -1.76, "optB88-vdW": -2.04, "BEEF-vdW": -1.35}, "energy_per_area_in_rev-vdW-DF2_eV_per_nm²": -6.4, "change_of_work_function_eV": {"rev-vdW-DF2": -1.59, "r²SCAN+rVV10": -1.7, "optB88-vdW": -1.55, "BEEF-vdW": -1.42}, "change_of_moment_per_molecule_μB": {"rev-vdW-DF2": -0.1, "r²SCAN+rVV10": 0.4, "optB88-vdW": -0.1, "BEEF-vdW": 0.0}, "work_function_of_the_clean_slab_eV": {"rev-vdW-DF2": 5.23, "r²SCAN+rVV10": 5.12, "optB88-vdW": 5.23, "BEEF-vdW": 5.14}, "tilt_of_each_tail_degrees": [26, 27], "thickness_Å": 10.3, "each_molecule's_bonds_to_the_face_Å": ["O–Co 1.96, O–Co 1.97", "O–Co 1.96, O–Co 1.97"], "packings_relaxed_with_the_potential": 78, "DFT's_other_packings_above_it_eV_per_molecule": [0.02, 0.02]}, {"molecules_per_nm²": 3.17, "area_per_molecule_Å²": 31.5, "molecules_in_the_cell": 1, "k_points": "7×9, and 5×6 in r²SCAN+rVV10", "energy_of_the_equation_per_molecule_eV": {"rev-vdW-DF2": -1.56, "r²SCAN+rVV10": -1.62, "optB88-vdW": -1.91, "BEEF-vdW": -1.15}, "energy_per_area_in_rev-vdW-DF2_eV_per_nm²": -5.0, "change_of_work_function_eV": {"rev-vdW-DF2": -1.32, "r²SCAN+rVV10": -1.41, "optB88-vdW": -1.27, "BEEF-vdW": -1.17}, "change_of_moment_per_molecule_μB": {"rev-vdW-DF2": -0.1, "r²SCAN+rVV10": 0.5, "optB88-vdW": -0.1, "BEEF-vdW": 0.0}, "work_function_of_the_clean_slab_eV": {"rev-vdW-DF2": 5.23, "r²SCAN+rVV10": 5.14, "optB88-vdW": 5.23, "BEEF-vdW": 5.14}, "tilt_of_each_tail_degrees": [46], "thickness_Å": 8.7, "each_molecule's_bonds_to_the_face_Å": ["O–Co 1.95, O–Co 1.97"], "packings_relaxed_with_the_potential": 78, "DFT's_other_packings_above_it_eV_per_molecule": [0.04, 0.07]}], "between_the_densities": {"molecules_per_nm²_with_the_lowest_energy_per_molecule": {"rev-vdW-DF2": 4.76, "r²SCAN+rVV10": 4.76, "optB88-vdW": 4.76, "BEEF-vdW": 3.81}, "one_density_is_within_0.05_eV_of_the_lowest_in_every_method": false, "energy_of_each_added_molecule_eV": {"from 3.17 to 3.81 per nm²": {"rev-vdW-DF2": -2.3, "r²SCAN+rVV10": -2.5, "optB88-vdW": -2.7, "BEEF-vdW": -2.3}, "from 3.81 to 4.76 per nm²": {"rev-vdW-DF2": -1.9, "r²SCAN+rVV10": -2.0, "optB88-vdW": -2.4, "BEEF-vdW": -0.6}}, "note": "An added molecule's energy is a small difference between two layers, which magnifies their errors several times."}, "structure_of_one_layer": {"molecules_per_nm²": 4.76, "cell_Å": [[-0.0, 8.533, 0.0], [-4.927, 0.0, 0.0], [0.0, 0.0, 36.0]], "atoms_Å": ["Co -2.46 1.42 1.00 held", "Co -1.23 0.71 3.00 held", "Co -2.46 1.42 5.01", "Co -1.29 0.71 7.03", "Co -3.69 3.56 1.00 held", "Co -2.46 2.84 3.00 held", "Co -3.72 3.57 5.05", "Co -2.45 2.84 6.90", "Co 0.00 1.42 1.00 held", "Co -3.69 0.71 3.00 held", "Co -0.02 1.44 5.05", "Co -3.72 0.72 6.92", "Co -1.23 3.56 1.00 held", "Co 0.00 2.84 3.00 held", "Co -1.21 3.56 5.02", "Co 0.00 2.85 7.05", "Co -2.46 5.69 1.00 held", "Co -1.23 4.98 3.00 held", "Co -2.47 5.68 5.01", "Co -1.21 4.98 6.91", "Co -3.69 7.82 1.00 held", "Co -2.46 7.11 3.00 held", "Co -3.71 7.82 5.02", "Co -2.48 7.11 6.90", "Co 0.00 5.69 1.00 held", "Co -3.69 4.98 3.00 held", "Co 0.02 5.71 5.05", "Co -3.64 4.97 7.03", "Co -1.23 7.82 1.00 held", "Co 0.00 7.11 3.00 held", "Co -1.21 7.83 5.05", "Co -0.00 7.11 7.05", "O -5.10 -1.33 8.99", "C -5.86 -0.47 9.57", "O -6.50 0.45 8.95", "C -5.99 -0.56 11.05", "C -6.98 0.18 11.72", "C -7.06 0.12 13.11", "C -6.14 -0.65 13.85", "C -5.16 -1.39 13.16", "C -5.10 -1.35 11.77", "C -6.16 -0.66 15.34", "C -7.12 -1.40 16.04", "C -7.11 -1.42 17.44", "C -6.16 -0.69 18.15", "C -5.21 0.06 17.46", "C -5.21 0.07 16.06", "H -7.68 0.79 11.15", "H -7.83 0.69 13.63", "H -4.44 -1.99 13.72", "H -4.34 -1.93 11.24", "H -7.87 -1.98 15.50", "H -7.86 -2.02 17.97", "H -6.16 -0.70 19.24", "H -4.46 0.65 18.00", "H -4.45 0.65 15.53", "O -4.75 2.93 9.00", "C -3.98 3.79 9.57", "O -3.34 4.71 8.95", "C -3.84 3.71 11.04", "C -2.85 4.44 11.72", "C -2.77 4.39 13.10", "C -3.68 3.62 13.85", "C -4.66 2.88 13.17", "C -4.73 2.91 11.78", "C -3.65 3.61 15.34", "C -4.60 4.34 16.06", "C -4.59 4.34 17.46", "C -3.63 3.58 18.15", "C -2.69 2.85 17.43", "C -2.69 2.86 16.04", "H -2.16 5.06 11.14", "H -1.99 4.96 13.62", "H -5.38 2.28 13.73", "H -5.50 2.34 11.24", "H -5.36 4.93 15.53", "H -5.33 4.92 18.00", "H -3.62 3.57 19.24", "H -1.94 2.25 17.95", "H -1.95 2.28 15.49"]}, "run_times": ["rev-vdW-DF2 relaxation of a molecule in VASP, with the learned potential PET-MAD-S choosing the steps, 2 runs (25 atoms): 323 to 347 s each on 32 vCPUs (AMD EPYC).", "single points of a molecule in VASP, in rev-vdW-DF2, optB88-vdW, BEEF-vdW (25 atoms): 504 s on 32 vCPUs (AMD EPYC).", "single points of a molecule in VASP, in r²SCAN+rVV10 (25 atoms): 459 s on 32 vCPUs (AMD EPYC).", "rev-vdW-DF2 relaxation of a molecule in VASP, with the learned potential PET-MAD-S choosing the steps (2 atoms): 160 s on 8 vCPUs (AMD EPYC).", "single points of a molecule in VASP, in rev-vdW-DF2, optB88-vdW, BEEF-vdW (2 atoms): 206 s on 8 vCPUs (AMD EPYC).", "single points of a molecule in VASP, in r²SCAN+rVV10 (2 atoms): 183 s on 8 vCPUs (AMD EPYC).", "search over packings with the learned potential PET-MAD-S and D3, 2 runs (80 to 88 atoms): 334 to 908 s each on 32 vCPUs (AMD EPYC, Intel Xeon).", "rev-vdW-DF2 relaxation in VASP, with the learned potential PET-MAD-S choosing the steps, 6 runs (80 to 88 atoms): 2,618 to 15,233 s each on 32 vCPUs (AMD EPYC, Intel Xeon).", "rev-vdW-DF2 relaxation in VASP, with the learned potential PET-MAD-S choosing the steps, 12 runs (24 to 48 atoms): 1,716 to 6,619 s each on 16 vCPUs (AMD EPYC, Intel Xeon).", "single points in VASP, in rev-vdW-DF2, optB88-vdW, BEEF-vdW, with spin, 12 runs (24 to 88 atoms): 3,099 to 15,352 s each on 32 vCPUs (AMD EPYC, Intel Xeon).", "single points in VASP, in r²SCAN+rVV10, with spin, 6 runs (24 to 88 atoms): 3,907 to 19,095 s each on 32 vCPUs (AMD EPYC).", "search over packings with the learned potential PET-MAD-S and D3 (48 atoms): 474 s on 16 vCPUs (AMD EPYC)."]}